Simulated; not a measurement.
{"formula": "PtZr6Cl15", "space_group": "Im-3m", "property": "magnetic ordering temperature, exchange couplings and magnons", "method": {"name": "r²SCAN linear response, with a classical Monte Carlo", "program": "The DFT code and UppASD 6.0.2"}, "notes": ["These values belong to the calculated collinear order, which may well not be the real one, and another order would have others.", "The spins are turned slightly, with all the electrons free to relax, and the energy is mapped on E = −Σ J e·e over pairs of unit vectors, so a positive J favours parallel spins.", "The Curie–Weiss temperature is much rougher than an ordering temperature, and can have the wrong sign where couplings compete.", "A coupling's neighbours are the number of such pairs that an atom of its first site has, on average.", "The values leave out spin–orbit coupling.", "The remaining notes are on the crystal's structure and ground state.", "Without a U, r²SCAN+rVV10 can turn an insulating oxide or halide with moments into a metal.", "r²SCAN+rVV10 can give a metal moments that are too large, or that the real one lacks, and can choose the wrong order."], "caution": "Some of these results are doubtful; see the notes after them.", "structure": {"cell": {"a": 10.317}, "sites": [["Pt", "2a", 0, 0, 0], ["Zr", "12e", 0.2503, 0, 0], ["Cl", "6b", 0, 0.5, 0.5], ["Cl", "24h", 0, 0.2484, 0.2484]], "relaxed_in": "r²SCAN+rVV10", "starting_structure": "a guess, made by putting other elements into another crystal's structure, and relaxing or resizing it with learned potentials"}, "values": {"curie_temperature_K": 18, "mean_field_temperature_K": 23, "curie_weiss_temperature_K": 23, "model_keeps_the_order": true, "magnon_bandwidth_meV": 183, "mean_spins_with_what_they_induce_μB": {"Pt": 0.05, "Zr": 0.12}, "chief_couplings": [{"pair": "Pt–Zr", "distance_Å": 2.58, "neighbours": 6, "J_meV": 0.3}, {"pair": "Pt–Zr", "distance_Å": 7.74, "neighbours": 6, "J_meV": 0.18}, {"pair": "Pt–Zr", "distance_Å": 7.74, "neighbours": 24, "J_meV": 0.01}, {"pair": "Zr–Zr", "distance_Å": 3.65, "neighbours": 4, "J_meV": 0.19}, {"pair": "Zr–Zr", "distance_Å": 5.16, "neighbours": 1, "J_meV": 1.68}, {"pair": "Zr–Zr", "distance_Å": 5.16, "neighbours": 1, "J_meV": -0.11}, {"pair": "Zr–Zr", "distance_Å": 6.32, "neighbours": 8, "J_meV": 0.06}, {"pair": "Zr–Zr", "distance_Å": 7.3, "neighbours": 4, "J_meV": 0.1}, {"pair": "Zr–Zr", "distance_Å": 8.15, "neighbours": 8, "J_meV": 0.32}]}, "ground_state": {"method": "r²SCAN+rVV10", "program": "dft", "energy_above_hull_meV_per_atom": 6, "magnetic_order": "ferromagnetic", "kind_of_order_is_decided_in_this_method": false}, "notes_on_the_results": {"notes": ["No d or f shell in it has a moment of over 0.25 μB, so the model takes the atoms with the largest moments for its spins. Such moments needn't act as rigid spins, so its temperatures may be far off.", "An oxide or a halide without a gap is often a false metal, whose couplings can be far from the real crystal's.", "In this calculation it is a metal.", "All of one atom's couplings add up to: Pt +3.51, Zr +6.16 meV. The model fades them out between 12 and 24 Å, and each sum is of the faded ones, though the chief couplings are given whole. Couplings that aren't listed change these sums markedly.", "In the model this order is stable against every small turn, so no spiral, canting or other order lies lower.", "Moments this small change their size as they turn, which the model leaves out, so the temperatures may be wrong by a factor of two or more.", "The magnons are from linear spin-wave theory without anisotropy, and the stiffness D of ħω = Dq² is 474 meV Å². That is an exchange stiffness A of 0.27 pJ/m. But the long waves depend too much on distant couplings for that to be given as a value. The higher magnons would be broadened by the electrons' spin flips. The model holds these small moments at a fixed size, so its magnons may be far off.", "The response is on a k-mesh of 216 points, with a smearing of 0.1 eV.", "A metal's distant couplings converge slowly. In our test on 142 metals of up to 16 atoms, by the force theorem, a k-mesh 1.5 times as fine, with the couplings faded out by 36 Å, changed the mean-field temperature by a median 1%. It changed those stiffnesses and magnon speeds that we would give as values by a median 3%, and one in ten by over 14%, and it reversed the order's stability against small turns in 9 of the metals.", "The remaining notes are on the crystal's structure and ground state.", "The magnetic order is undecided, since the lowest states are too close to rank with confidence.", "The ground state's Fermi level lies about 0.1 eV above a gap of about 1.1 eV, with 1 electron between them for every 22 atoms."]}, "run_times": {"this_property": ["r²SCAN single point (22 atoms, 3×3×3 k-mesh, spin-polarised, light settings): 30 s on 4 vCPUs (Intel Xeon).", "r²SCAN single point with exchange couplings (22 atoms, 6×6×6 k-mesh, spin-polarised): 33 min on 16 vCPUs (Intel Xeon).", "UppASD, classical Heisenberg Monte Carlo temperature scan with the model's ground state and spin waves (7 spins and 2,606 couplings per cell, supercells of some thousands of spins): 5.4 min on 2 vCPUs (AMD EPYC).", "Together these used 8.9 vCPU-hours."]}}